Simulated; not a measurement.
{"subject": "Diffusion of Cl in place of Al, with one Al vacancy, along the coincidence interface of Al3Sc(111) with O-terminated α-quartz SiO2(0001)", "series": ["Vacancies, alone or with a guest, diffusing along the coincidence interface of Al3Sc(111) with O-terminated α-quartz SiO2(0001), in which the moving element changes", "Diffusion of Cl in place of Al, with one Al vacancy, along interfaces of Al3Sc (L12), in which the liner or cap changes"], "method": "Plane-wave PAW r²SCAN, at a cutoff of 540 eV, with no spin–orbit coupling, zero-point energy, tunnelling or entropy. The periodic cell has 148 sites and one defect, 10.0 Å from its images. Its size is fixed, as are the atoms at its second interface, 15.5 Å away through the Al3Sc and 10.6 Å on the other side. The perfect crystal's cell has 108 sites, and meshes that are about as dense. A learned potential proposed the defect's forms and the hops between them, some of several atoms at once, from 4.5 Å into the Al3Sc, where heights are negative, to 1.0 Å beyond the interface. The guest wasn't tried on the sites of the SiO2 or inside that, where it may lie lower. An optimiser of ours then relaxed on r²SCAN's forces the forms that might be lowest, and the forms and saddles of the lowest routes, aiming at 0.03 eV/Å, on 4 k-points and with a Gaussian smearing of 0.25 eV. Those runs had no spin. It passed by those of the host's hops that the potential, corrected by the case's DFT results, put about 0.3 eV or more under their route's top. For some lesser hop it found only a path that stays under the route's top, and no saddle. Hops in which atoms pass from site to site in a ring round the cell, or that take an antisite about half its width from the rest of the defect, were left out. Each relaxed hop was traced from end to end, in steps that move no atom by more than about 1 Å, so a short one may have no points but its ends and its top. No frequencies were calculated. Each energy is a single point on 27 k-points, with a search for lower electronic states, extrapolated from a smearing of 0.15 eV. There the program solves a few k-points and interpolates to the rest, and the search's trials take a coarser mesh. The other methods are such single points on r²SCAN's deciding structures, on 27 k-points, scaled to their own volume of Al3Sc: PBEsol (510 eV, lengths × 0.9961) and RPBE (510 eV, lengths × 1.0128). Lengths, charges and moments are r²SCAN's. A route is a chain of hops that carries Cl on without end, at least partly along the named direction, and its migration barrier is its highest point over that defect's lowest form. A guest and its vacancy or extra atom travel together, within about half the cell's width, so routes on which they part are left out. Of the host's atoms only Al was sent from site to site, so forms and routes with antisites weren't sought, though any that turned up count. They could raise or lower the barrier. Each migration barrier counts from the lowest state in its own cell, so where the interface binds the mover it can have a higher one than the crystal and still carry more.", "known_errors": "In random cases without a gap, a second search, twice as hard and on another potential, changed the easiest direction's value by 0.03 eV on average (2% of the mean value), and by over 0.1 eV in 4 of 32, and the other direction's by 0.02 eV on average (1% of the mean value), and by over 0.1 eV in 3 of 32. In tests, mostly of metals' grain boundaries, a new search in a cell of about twice the area changed the easiest direction's value by 0.15 eV on average (8% of the mean value), and by over 0.1 eV in 7 of 12, and the other direction's by 0.13 eV on average (6% of the mean value), and by over 0.1 eV in 3 of 11. One ordered boundary or interface at 0 K isn't a real one, which is more disordered and has many routes. ", "lab_check": "This sort missed its lab check, of activation energies along wires' interfaces. Differences between liners or caps were off by 0.39 eV, or 128% of their measured size. Real liners and caps are often amorphous, and ours are crystals.", "clean_interface": {"method": "r²SCAN", "surface_cells_of_wire_and_partner": [3, 4], "angle_between_their_shortest_lattice_vectors_deg": 30.0, "wire_strain_percent": 0, "partner_principal_strains_percent": [1.7, 1.7], "wire_thickness_A": 15.5, "partner_thickness_A": 10.6, "wire_atoms_in_a_full_layer": 12, "wire_atoms_added_at_the_interface": 8, "wires_outer_layers": [{"atoms": 8, "spacing_from_the_partners_first_layer_A": 1.27}], "pairs_across_the_interface": {"Al-O": {"shortest_A": 1.75, "within_2.24_A": {"pairs_per_nm2": 10.4, "mean_A": 1.86}}, "Al-Si": {"shortest_A": 2.98}, "Sc-O": {"shortest_A": 2.05, "within_2.83_A": {"pairs_per_nm2": 6.9, "mean_A": 2.21}}, "Sc-Si": {"shortest_A": 3.06, "within_3.37_A": {"pairs_per_nm2": 2.3, "mean_A": 3.07}}}, "work_of_parting_one_layer_within_the_wire_J_m2": 2.08, "partner": "Every layer of it has distorted, by 0.23 to 0.9 Å.", "found_by": "learned potentials' searches over translations and the number of the wire's formula units, with the lowest forms relaxed in r²SCAN. The orientation and termination were chosen, and the interface was kept sharp."}, "in_the_perfect_crystal": [{"defect": "Cl in place of Al, with one Al vacancy", "searched": {"PET-MAD": {"starts": 30, "forms": 9, "paths": 36}, "r²SCAN": {"forms": 3, "paths": 2, "further_tops_looked_at": 4}}, "forms": [{"form": "A", "Cl": {"neighbours_A": {"Sc": [2.52, 2.53], "Al": [2.62, 2.63]}, "next_atom_beyond_those_A": 3.22, "Voronoi_volume_A3": 21.6, "from_the_nearest_Al_site_A": 1.38, "Bader_charge_e": -0.97}, "emptiest_Al_site_before_it_was_emptied": {"neighbours_A": {"Sc": [2.89, 2.89, 2.89, 2.89], "Al": [2.89, 2.89, 2.89, 2.89, 2.89, 2.89, 2.89, 2.89]}, "next_atom_beyond_those_A": 4.09, "Voronoi_volume_A3": 17.1}, "nearest_atom_to_that_site_now_A": 1.51, "Cl_to_that_A": 1.51, "over_the_lowest_form_eV": {"r²SCAN": 0.0}}, {"form": "B", "Cl": {"neighbours_A": {"Sc": [2.79, 2.81, 2.86, 2.88], "Al": [2.8, 2.82, 2.82, 2.83, 3.24, 3.25, 3.26, 3.26]}, "next_atom_beyond_those_A": 3.67, "Voronoi_volume_A3": 18.0, "from_the_nearest_Al_site_A": 0.37, "Bader_charge_e": -1.0}, "emptiest_Al_site_before_it_was_emptied": {"neighbours_A": {"Sc": [2.89, 2.89, 2.89, 2.89], "Al": [2.89, 2.89, 2.89, 2.89, 2.89, 2.89, 2.89, 2.89]}, "next_atom_beyond_those_A": 4.09, "Voronoi_volume_A3": 17.1}, "nearest_atom_to_that_site_now_A": 2.85, "Cl_to_that_A": 4.09, "over_the_lowest_form_eV": {"r²SCAN": 1.08}}], "main_hops": [{"hop": 1, "between_forms": ["B", "A"], "atoms_that_move_A": [["Al", 2.97], ["Cl", 1.66]], "Cl_at_the_top": {"neighbours_A": {"Al": [2.59, 2.79, 2.96, 3.16, 3.21], "Sc": [2.6, 2.75, 3.08]}, "next_atom_beyond_those_A": 3.28, "Voronoi_volume_A3": 19.3, "Bader_charge_e": -1.0}, "top_over_its_two_ends_eV": {"r²SCAN": [0.52, 1.6]}, "top_over_the_lowest_form_eV": {"r²SCAN": 1.6}}], "lowest_route_in_any_direction": {"hops_in_a_repeat": 5, "repeat_A": 4.09, "highest_hop": 1, "migration_barrier_eV": {"r²SCAN": 1.6, "PBEsol": 1.51, "RPBE": 1.41}}}], "at_the_interface": [{"defect": "Cl in place of Al, with one Al vacancy", "searched": {"PET-MAD": {"starts": 242, "forms": 247, "paths": 674}, "r²SCAN": {"forms": 64, "paths": 27, "further_tops_looked_at": 31}}, "forms": [{"form": "A", "Cl": {"height_A": -0.74, "neighbours_A": {"Al": [2.21], "Sc": [2.63]}, "next_atom_beyond_those_A": 2.93, "Voronoi_volume_A3": 22.5, "from_the_nearest_Al_site_A": 1.06}, "emptiest_Al_site_before_it_was_emptied": {"height_A": -0.8, "neighbours_A": {"O": [1.89]}, "next_atom_beyond_those_A": 2.56, "Voronoi_volume_A3": 19.0}, "nearest_atom_to_that_site_now_A": 2.18, "Cl_to_that_A": 2.78, "host_atoms_well_off_their_sites": 1, "over_the_lowest_form_eV": {"r²SCAN": 0.0}}, {"form": "B", "Cl": {"height_A": -1.0, "neighbours_A": {"Sc": [2.47, 2.51, 2.74], "Al": [2.74], "O": [2.86, 3.03]}, "next_atom_beyond_those_A": 3.22, "Voronoi_volume_A3": 20.6, "from_the_nearest_Al_site_A": 2.31}, "emptiest_Al_site_before_it_was_emptied": {"height_A": -3.05, "neighbours_A": {"Al": [2.8, 2.81, 2.88, 2.88, 2.91, 2.92], "Sc": [2.87, 2.89, 2.91, 2.91]}, "next_atom_beyond_those_A": 3.71, "Voronoi_volume_A3": 18.5}, "nearest_atom_to_that_site_now_A": 2.47, "Cl_to_that_A": 2.58, "host_atoms_well_off_their_sites": 5, "over_the_lowest_form_eV": {"r²SCAN": 1.57}}, {"form": "C", "Cl": {"height_A": -1.88, "neighbours_A": {"Sc": [2.35, 2.61], "Al": [2.83], "O": [3.08]}, "next_atom_beyond_those_A": 3.11, "Voronoi_volume_A3": 23.2, "from_the_nearest_Al_site_A": 1.37}, "emptiest_Al_site_before_it_was_emptied": {"height_A": -0.95, "neighbours_A": {"O": [1.94]}, "next_atom_beyond_those_A": 2.59, "Voronoi_volume_A3": 16.2}, "nearest_atom_to_that_site_now_A": 2.01, "Cl_to_that_A": 2.52, "host_atoms_well_off_their_sites": 1, "over_the_lowest_form_eV": {"r²SCAN": 2.8}}], "main_hops": [{"hop": 1, "between_forms": ["one that isn't listed", "one that isn't listed"], "atoms_that_move_A": [["Al", 2.73]], "Al_at_the_top": {"height_A": -2.87, "neighbours_A": {"Al": [2.58, 2.8, 2.86], "Sc": [2.73, 2.78]}, "next_atom_beyond_those_A": 3.26, "Voronoi_volume_A3": 22.1}, "top_over_the_lowest_form_eV": {"r²SCAN": 2.78}}, {"hop": 2, "between_forms": ["C", "B"], "atoms_that_move_A": [["Cl", 2.45], ["Sc", 1.59], ["O", 1.01], ["O", 0.94], ["O", 0.91], ["O", 0.9]], "Cl_at_the_top": {"height_A": -2.06, "neighbours_A": {"Sc": [2.36]}, "next_atom_beyond_those_A": 2.88, "Voronoi_volume_A3": 22.8, "moment_muB": 0.0}, "top_over_its_two_ends_eV": {"r²SCAN": [-0.01, 1.22]}, "top_over_the_lowest_form_eV": {"r²SCAN": 2.79}}, {"hop": 3, "between_forms": ["C", "one that isn't listed"], "atoms_that_move_A": [["O", 0.57]], "O_at_the_top": {"height_A": 0.66, "neighbours_A": {"Si": [1.64], "Al": [1.86, 2.2]}, "next_atom_beyond_those_A": 2.67, "Voronoi_volume_A3": 13.6}, "top": "Its higher end, as no barrier was found between the two.", "top_over_the_lowest_form_eV": {"r²SCAN": 2.8}}, {"hop": 4, "between_forms": ["one that isn't listed", "one that isn't listed"], "atoms_that_move_A": [["Al", 3.08]], "Al_at_the_top": {"height_A": -3.48, "neighbours_A": {"Al": [2.53, 2.63, 2.69, 2.82], "Cl": [2.93], "Sc": [3.11]}, "next_atom_beyond_those_A": 3.27, "Voronoi_volume_A3": 22.2}, "top_over_the_lowest_form_eV": {"r²SCAN": 2.83}}], "lowest_route_along_[10-1]": {"highest_hop": 4, "migration_barrier_eV": {"r²SCAN": 2.83, "PBEsol": 2.69, "RPBE": 2.71}}, "lowest_route_along_[-12-1]": {"highest_hop": 4, "migration_barrier_eV": {"r²SCAN": 2.83, "PBEsol": 2.69, "RPBE": 2.71}}}], "result": {"in the perfect crystal": {"migration_barrier_eV": {"r²SCAN": 1.6, "PBEsol": 1.51, "RPBE": 1.41}}, "along [10-1]": {"migration_barrier_eV": {"r²SCAN": 2.83, "PBEsol": 2.69, "RPBE": 2.71}}, "along [-12-1]": {"migration_barrier_eV": {"r²SCAN": 2.83, "PBEsol": 2.69, "RPBE": 2.71}}, "segregation_energy_eV_negative_if_bound": {"r²SCAN": -4.73, "PBEsol": -4.25, "RPBE": -4.39}, "easiest_top_over_the_lowest_state_in_the_perfect_crystal_eV": {"r²SCAN": -1.9, "PBEsol": -1.56, "RPBE": -1.69}, "easiest_direction_less_the_perfect_crystal_eV": {"r²SCAN": 1.24, "PBEsol": 1.18, "RPBE": 1.29}, "agreement": "The methods agree on the sign. In r²SCAN, PBEsol and RPBE the migration barrier is higher along the interface. They span 0.11 eV, or 9% of the largest.", "with_the_segregation_energy_counted": {"about": "That difference plus the segregation energy is the change in the activation energy of the flux that this defect carries, while it's dilute and in equilibrium with the perfect crystal. A strongly bound one soon fills its sites, and then gains less. Another defect may carry more.", "easiest_direction_less_the_perfect_crystal_eV": {"r²SCAN": -3.49, "PBEsol": -3.07, "RPBE": -3.1}, "agreement": "The methods agree on the sign. In r²SCAN, PBEsol and RPBE that flux has a lower activation energy along the interface. They span 0.42 eV, or 12% of the largest."}, "log10_rates": {"about": "The common logarithm of (kT/h) exp(−E/kT), per second, with that migration barrier as E. The prefactor is assumed, and entropies and correlation are left out, so it may be off by a few powers of ten. It's for a defect that is already there.", "at_100_C": {"easiest direction": {"r²SCAN": -25.3, "PBEsol": -23.4, "RPBE": -23.7, "spread": 1.9}, "perfect crystal": {"r²SCAN": -8.7, "PBEsol": -7.5, "RPBE": -6.2, "spread": 2.5}}, "at_400_C": {"easiest direction": {"r²SCAN": -8.0, "PBEsol": -7.0, "RPBE": -7.1, "spread": 1.0}, "perfect crystal": {"r²SCAN": 1.2, "PBEsol": 1.8, "RPBE": 2.6, "spread": 1.4}}}}, "structures": {"of": "Cl in place of Al, with one Al vacancy, at the interface, relaxed in r²SCAN", "cell_A": [[8.6688, 5.0049, 0.0], [-8.6688, 5.0049, 0.0], [-0.9895, 0.6145, 26.0755]], "interface_at_z_A": 13.04, "symbols": "Sc Sc Sc Si Si Si Si O O O O O O O O Al Al Al Al Al Al Al Al Al Sc Sc Sc Sc Sc Sc Sc Sc Sc Sc Sc Sc Sc Sc Sc O O O O O O O O Si Si Si Si O O O O O O O O Si Si Si Si O O O O O O O O Si Si Si Si O O O O O O O O Si Si Si Si O O O O O O O O Sc Sc Al Al Al Al Al Al Al Al Al Al Al Al Al Al Al Al Al Al Al Al Al Al Al Al Al Al Al Al Al Al Al Al Al Al Al Al Al Al Al Al Al Al Al Al Al Al Al Al Al Cl", "lowest_form_A": [[6.62, 5.9, 24.07], [3.77, 0.8, 24.43], [0.77, 5.94, 24.16], [2.35, 1.06, 21.57], [6.81, -1.49, 21.54], [7.24, 3.11, 21.75], [2.38, 6.01, 21.69], [2.1, 2.58, 21.96], [6.52, -0.01, 22.06], [7.32, 4.43, 22.68], [1.9, 7.37, 22.42], [2.56, 5.07, 23.05], [7.75, 2.05, 22.97], [7.21, -2.46, 22.8], [2.21, 0.18, 22.99], [-0.45, 3.31, 24.2], [0.95, 0.93, 24.43], [4.86, -1.76, 24.42], [5.02, 3.24, 24.4], [6.53, 0.67, 23.71], [2.22, 3.28, 23.62], [2.31, 8.43, 23.85], [3.84, 5.72, 24.38], [-0.73, 8.46, 24.28], [1.81, 8.5, 0.44], [7.58, -1.4, 0.4], [4.67, 3.52, 0.65], [4.68, 6.88, 2.91], [1.8, 1.9, 2.89], [7.58, 1.91, 2.88], [7.58, 5.25, 5.24], [4.69, 0.21, 5.24], [1.79, 5.24, 5.26], [1.79, 8.55, 7.56], [7.56, -1.41, 7.67], [4.68, 3.56, 7.64], [4.68, 6.96, 10.05], [1.8, 1.91, 9.89], [7.54, 1.96, 9.92], [3.68, 2.97, 13.56], [-0.52, 5.45, 13.8], [0.33, 0.21, 13.46], [4.0, -2.27, 13.25], [0.9, 3.26, 13.42], [5.45, 0.94, 13.52], [6.14, 6.28, 13.73], [1.39, 7.87, 14.11], [0.28, 4.29, 14.51], [4.51, 1.94, 14.44], [4.81, 6.85, 14.39], [0.52, 9.09, 14.67], [3.51, 0.81, 15.07], [7.84, -1.8, 15.15], [7.76, 3.58, 15.2], [3.77, 5.77, 15.0], [1.34, 4.83, 15.58], [5.34, 2.66, 15.6], [5.27, -2.16, 15.61], [1.18, -0.06, 15.88], [2.59, 0.54, 16.37], [6.67, -1.81, 16.33], [6.65, 3.27, 16.3], [2.68, 5.51, 16.17], [2.43, 1.92, 17.2], [6.57, -0.34, 16.97], [6.26, 4.64, 17.06], [2.32, 6.92, 16.88], [3.25, 4.46, 17.27], [7.19, 2.2, 17.38], [7.1, -2.91, 17.43], [3.28, -0.59, 17.3], [2.86, 3.16, 18.15], [7.01, 0.76, 18.08], [6.93, 5.64, 18.13], [2.83, 8.02, 17.94], [4.12, 2.76, 19.08], [-0.23, 5.34, 18.68], [-0.31, 10.06, 18.58], [4.14, 7.43, 18.66], [1.58, 3.48, 19.08], [5.88, 0.83, 19.23], [5.98, 5.75, 19.44], [1.66, 8.3, 19.01], [0.47, 4.4, 19.79], [4.92, 1.79, 20.11], [4.84, 6.77, 19.95], [0.56, 9.26, 19.69], [3.84, 0.89, 20.94], [-0.65, 3.46, 20.46], [-0.39, 8.27, 20.54], [3.72, 5.99, 20.82], [1.14, 5.39, 20.88], [5.81, 2.7, 21.13], [5.48, -2.1, 20.86], [1.27, 0.39, 20.58], [4.33, -0.37, 12.41], [7.89, -3.15, 13.12], [3.25, 1.02, 0.58], [4.7, -1.45, 0.64], [0.34, 1.08, 0.51], [0.36, 6.06, 0.5], [1.83, 3.61, 0.5], [6.13, 1.08, 0.62], [6.17, 6.04, 0.58], [7.55, 3.58, 0.48], [3.32, 6.04, 0.43], [6.15, -0.63, 2.9], [7.59, -3.1, 2.87], [3.23, -0.63, 2.9], [3.22, 4.4, 2.9], [4.69, 1.87, 2.93], [0.34, 4.39, 2.86], [0.36, 9.41, 2.87], [1.8, 6.89, 2.87], [6.14, 4.4, 2.93], [0.34, 2.75, 5.26], [1.79, 0.23, 5.23], [6.14, -2.27, 5.26], [6.13, 2.73, 5.26], [7.58, 0.23, 5.26], [3.24, 2.73, 5.27], [3.25, 7.72, 5.26], [4.69, 5.24, 5.28], [0.35, 7.74, 5.23], [3.25, 1.04, 7.58], [4.68, -1.44, 7.61], [0.32, 1.07, 7.61], [0.34, 6.07, 7.62], [1.79, 3.61, 7.64], [6.1, 1.05, 7.61], [6.1, 6.1, 7.63], [7.56, 3.57, 7.58], [3.22, 6.05, 7.68], [6.21, -0.59, 10.24], [7.58, -3.09, 10.1], [3.22, -0.63, 9.85], [3.25, 4.41, 10.18], [4.63, 1.8, 9.95], [0.37, 4.47, 10.06], [0.32, 9.44, 9.85], [1.77, 6.88, 10.12], [6.14, 4.54, 9.94], [2.27, 7.74, 12.59], [7.0, 0.82, 12.58], [2.37, 2.88, 12.42], [1.56, 0.23, 12.04], [7.11, 3.02, 12.3]], "top_of_the_easiest_route_A": [[6.62, 5.9, 24.07], [3.77, 0.8, 24.43], [0.77, 5.94, 24.16], [2.35, 1.06, 21.57], [6.81, -1.49, 21.54], [7.24, 3.11, 21.75], [2.38, 6.01, 21.69], [2.1, 2.58, 21.96], [6.52, -0.01, 22.06], [7.32, 4.43, 22.68], [1.9, 7.37, 22.42], [2.56, 5.07, 23.05], [7.75, 2.05, 22.97], [7.21, -2.46, 22.8], [2.21, 0.18, 22.99], [-0.45, 3.31, 24.2], [0.95, 0.93, 24.43], [4.86, -1.76, 24.42], [5.02, 3.24, 24.4], [6.53, 0.67, 23.71], [2.22, 3.28, 23.62], [2.31, 8.43, 23.85], [3.84, 5.72, 24.38], [-0.73, 8.46, 24.28], [1.8, 8.45, 0.43], [7.57, -1.45, 0.4], [4.65, 3.46, 0.63], [4.66, 6.79, 2.9], [1.78, 1.81, 2.87], [7.56, 1.82, 2.88], [7.55, 5.11, 5.24], [4.65, 0.1, 5.26], [1.76, 5.11, 5.19], [1.76, 8.4, 7.58], [7.53, -1.6, 7.7], [4.58, 3.43, 7.6], [4.55, 6.67, 9.92], [1.72, 1.74, 9.99], [7.67, 1.59, 9.94], [3.33, 3.17, 13.79], [-0.03, 5.98, 13.93], [-0.03, 0.69, 13.55], [4.13, -1.71, 13.64], [0.76, 3.53, 13.36], [5.3, 1.47, 13.35], [5.9, 6.34, 13.64], [0.98, 8.52, 13.36], [0.31, 4.57, 14.53], [4.36, 2.18, 14.48], [4.69, 7.09, 14.51], [0.29, 9.44, 14.55], [3.6, 0.89, 15.11], [7.68, -1.4, 15.03], [7.71, 3.64, 15.16], [3.65, 5.95, 15.03], [1.35, 4.73, 15.74], [5.24, 2.89, 15.63], [5.37, -2.31, 15.85], [1.2, 0.01, 15.74], [2.6, 0.59, 16.34], [6.75, -1.69, 16.38], [6.6, 3.4, 16.31], [2.66, 5.53, 16.24], [2.44, 1.94, 17.2], [6.52, -0.27, 17.06], [6.33, 4.82, 17.01], [2.23, 6.92, 16.96], [3.32, 4.5, 17.31], [7.13, 2.3, 17.36], [7.39, -2.78, 17.4], [3.21, -0.59, 17.25], [2.84, 3.2, 18.16], [6.99, 0.87, 18.11], [7.04, 5.79, 18.1], [2.8, 8.04, 17.97], [4.06, 2.81, 19.15], [-0.25, 5.47, 18.71], [-0.26, 10.08, 18.56], [4.14, 7.48, 18.66], [1.52, 3.55, 19.0], [5.87, 0.93, 19.26], [6.05, 5.89, 19.38], [1.67, 8.33, 19.08], [0.44, 4.45, 19.77], [4.88, 1.84, 20.15], [4.84, 6.81, 19.94], [0.55, 9.29, 19.7], [3.84, 0.88, 20.94], [-0.68, 3.49, 20.42], [-0.42, 8.28, 20.51], [3.72, 5.99, 20.79], [1.14, 5.39, 20.89], [5.78, 2.74, 21.17], [5.45, -2.08, 20.89], [1.24, 0.42, 20.6], [4.31, -0.17, 12.46], [7.67, -2.64, 12.97], [3.24, 0.96, 0.58], [4.68, -1.5, 0.63], [0.32, 1.03, 0.5], [0.34, 6.01, 0.48], [1.82, 3.55, 0.49], [6.12, 1.03, 0.62], [6.16, 5.99, 0.57], [7.54, 3.53, 0.48], [3.3, 5.99, 0.42], [6.13, -0.72, 2.9], [7.56, -3.2, 2.86], [3.21, -0.71, 2.89], [3.2, 4.31, 2.87], [4.67, 1.78, 2.92], [0.32, 4.3, 2.85], [0.34, 9.32, 2.86], [1.77, 6.8, 2.85], [6.12, 4.31, 2.91], [0.29, 2.6, 5.22], [1.76, 0.12, 5.25], [6.11, -2.39, 5.27], [6.1, 2.6, 5.26], [7.54, 0.09, 5.24], [3.21, 2.6, 5.23], [3.2, 7.63, 5.22], [4.66, 5.1, 5.24], [0.33, 7.62, 5.21], [3.2, 0.9, 7.63], [4.64, -1.59, 7.62], [0.28, 0.87, 7.64], [0.28, 5.92, 7.5], [1.72, 3.29, 7.47], [6.07, 0.9, 7.64], [6.09, 5.89, 7.62], [7.54, 3.37, 7.58], [3.25, 5.97, 7.48], [5.98, -0.82, 10.1], [7.44, -3.44, 10.1], [3.17, -0.77, 9.91], [4.65, 1.7, 9.97], [-0.11, 3.94, 10.57], [0.21, 9.17, 9.92], [1.97, 4.98, 9.56], [6.13, 4.14, 9.84], [0.1, 7.07, 12.55], [5.63, 5.1, 12.32], [6.16, 2.55, 12.13], [2.22, 2.96, 12.43], [1.2, 0.06, 12.16], [3.38, 5.76, 12.0]]}, "run_times": ["search for forms and paths on the learned potential PET-MAD, 2 runs (147 atoms): 1,031 to 6,466 s each on 16 vCPUs (AMD EPYC, Intel Xeon).", "r²SCAN relaxations of forms, paths and saddles in the DFT code, 124 runs (107 to 147 atoms): 143 to 5,367 s each on 8 vCPUs (AMD EPYC, AMD EPYC 9755, Intel Xeon, Intel Xeon 6975P-C, Intel Xeon Platinum 8488C).", "search for forms and paths on the learned potential PET-MAD, 29 runs (107 to 147 atoms): 3 to 3,406 s each on 8 vCPUs (AMD EPYC, Intel Xeon).", "r²SCAN single point, with a search for lower electronic states, in the DFT code, 6 runs (147 atoms): 33 to 73 s each on one H100.", "PBEsol stresses of the perfect crystal, for its lattice, in the DFT code (4 atoms): 5 s on 16 vCPUs (AMD EPYC).", "PBEsol single point, with a search for lower electronic states, in the DFT code, 3 runs (147 atoms): 20 to 28 s each on one H100.", "RPBE stresses of the perfect crystal, for its lattice, in the DFT code (4 atoms): 5 s on 16 vCPUs (AMD EPYC).", "RPBE single point, with a search for lower electronic states, in the DFT code, 3 runs (147 atoms): 21 to 25 s each on one H100.", "r²SCAN single point, with a search for lower electronic states, in the DFT code (148 atoms): 692 s on 16 vCPUs (AMD EPYC).", "PBEsol single point, with a search for lower electronic states, in the DFT code (148 atoms): 256 s on 16 vCPUs (AMD EPYC).", "RPBE single point, with a search for lower electronic states, in the DFT code (148 atoms): 283 s on 16 vCPUs (AMD EPYC).", "r²SCAN single point, with a search for lower electronic states, in the DFT code, 4 runs (107 to 108 atoms): 234 to 405 s each on 8 vCPUs (AMD EPYC, Intel Xeon).", "PBEsol single point, with a search for lower electronic states, in the DFT code, 3 runs (107 to 108 atoms): 117 to 174 s each on 8 vCPUs (AMD EPYC).", "RPBE single point, with a search for lower electronic states, in the DFT code, 3 runs (107 to 108 atoms): 119 to 138 s each on 8 vCPUs (AMD EPYC, Intel Xeon)."]}